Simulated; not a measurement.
{"material": "Ibam SiS₂(010) on Fdd2 Au₂O₃(010)", "family": "junctions of semiconductors and insulators", "design": {"substrate": "Au2O3", "film": "SiS2", "fit": 1}, "method": "One abrupt interface between two stoichiometric slabs in vacuum, at 0 K, with the film strained to the substrate. Indices are on the axes of each space group's standard setting. Each crystal was relaxed beforehand in r²SCAN+rVV10 in VASP. The learned potential PET-MAD ranked its faces and endings, and with D3 chose the arrangement, and but for magnetic metals and some other magnets set the film's thinning and inner displacements and each slab's far face, which DFT holds as they are. r²SCAN+rVV10 in our DFT code (PAW, 480 eV, dipole correction) relaxed up to 6 Å on each side of the interface, and the same atoms of each slab alone, for up to three pairs of endings. The values are those of the pair with the highest work of separation less the cost of its two cuts, which is the potential's less what the bare slabs gain in DFT. Band edges are those of the unstrained bulk crystals in HSE06, plus any spin–orbit shift from r²SCAN in VASP, lined up by the atoms' potentials in each slab's middle, and followed to the interface along any field there.", "check_against_measurements": {"summary": "The valence offsets were compared with published measurements on 103 pairs, whatever face was measured, and the conduction offsets on 40, many of them derived from measured gaps. They were 0.91 and 0.93 eV off (root mean square). Half of the valence offsets were within 0.38 eV, but 19 missed by over 1 eV, and the worst by 3.9 eV. Sorted afterwards, those with a face that is said to be made neutral by a partly filled plane, or with a warning of a field, did no better than predicting no change, and those with a gap of over 6 eV were about 1.2 eV off. The work and the dipole are unchecked. About a fifth of the library was added after this comparison: most of its magnets, ordered alloys and semimetals, every crystal of over 24 atoms, and those with Pr, Nd or a noble gas.", "properties": {"valence offset": {"bar": "missed, with a mean error in a change of 0.92 eV, against a bar of 0.35 and 1.76 for predicting no change", "least_change_taken_as_resolved": "0.95 eV"}, "conduction offset": {"bar": "missed, with a mean error in a change of 0.70 eV, against a bar of 0.35 and 1.42 for predicting no change", "least_change_taken_as_resolved": "0.95 eV"}}}, "known_limit": "Our DFT code often warns that a k-mesh, which is shifted off Γ, lacks the crystal's symmetry. For 107 bulk crystals with that warning, the HSE06 gaps were within 0.1 eV of VASP's. Its effect on the slabs is untested.", "warnings": ["Nothing tests how far the two crystals would react in time, or whether this interface could be grown. Other faces, endings or oxygen contents can give very different values."], "caution": "Some of these results are doubtful; see the notes after them.", "substrate": {"formula": "Au2O3", "space_group": "Fdd2", "lattice_lengths_A": [10.542, 12.862, 3.847], "face": "(010)", "cells_in_the_ending": 1, "outer_planes_before_relaxing": "O, Au at 0.5 Å, O at 1.1 Å, Au at 1.6 Å", "on_the_relaxed_bare_face": "each element's outermost atom lies at a depth of 0.0 Å for O and 0.5 Å for Au", "hse06_gap_eV": 2.5, "r2scan_rvv10_gap_without_spin_orbit_coupling_eV": 1.28, "spin_orbit_coupling_included": true, "bare_ionisation_energy_eV": 7.56, "bare_electron_affinity_eV": 5.06}, "film": {"formula": "SiS2", "space_group": "Ibam", "lattice_lengths_A": [5.58, 9.494, 5.525], "face": "(010)", "cells_in_the_ending": 1, "outer_planes_before_relaxing": "S₂, Si₂ at 1.1 Å, S₂ at 2.3 Å", "on_the_relaxed_bare_face": "each element's outermost atom lies at a depth of 0.0 Å for S and 1.2 Å for Si", "note": "The lattice lengths are the unstrained crystal's, and the bare levels the strained film's.", "hse06_gap_eV": 3.88, "r2scan_rvv10_gap_without_spin_orbit_coupling_eV": 3.13, "spin_orbit_coupling_included": false, "bare_ionisation_energy_eV": 6.81, "bare_electron_affinity_eV": 2.93}, "fit": "2 cells of SiS₂(010) on 3 of Au₂O₃(010), with [10-1] along [103], in 60.8 Å² and 153 atoms; the film is strained by +3.4% and −4.6% in the plane and +0.6% along its normal", "values": {"valence_offset_eV": -0.39, "conduction_offset_eV": 0.98, "work_of_separation_J_per_m2": 1.05, "shortest_distance_across_A": 1.62, "interface_dipole_eV": -1.15, "alignment": "straddling (type I), with the lower conduction edge in Au₂O₃ and the higher valence edge in Au₂O₃"}, "standard_errors": {}, "definitions": {"valence_offset_eV": "The film's valence edge less the substrate's.", "conduction_offset_eV": "The film's conduction edge less the substrate's.", "work_of_separation_J_per_m2": "The energy to part the interface into two relaxed slabs, with the film still strained.", "shortest_distance_across_A": "The shortest distance between an atom of the substrate and one of the film.", "interface_dipole_eV": "How far joining raises the film's levels against the substrate's, from where a common vacuum level puts them."}, "search": ["the learned potential PET-MAD, with D3's dispersion, relaxed 32 placings, and has a work of separation of 1.06 J/m² for this one", "Au₂O₃ ends, before relaxing and in one cell of its face, in O, Au at 0.5 Å, O at 1.1 Å, Au at 1.6 Å", "SiS₂ ends, before relaxing and in one cell of its face, in S₂, Si₂ at 1.1 Å, S₂ at 2.3 Å"], "other_endings": [], "bonding": "shortest distance across 1.62 Å (Si–O, the film's atom first); contacts within 1.17 times their covalent radii and 0.7 Å of both atoms' shortest: Si–O 1.6 per nm² at 1.62 Å, S–Au 4.9 per nm² at 2.33–2.45 Å", "structure": {"cell_A": [[-5.77, -5.271, 0.0], [5.77, -5.271, 0.0], [0.0, 0.0, 53.76]], "symbols": "O Au O Au O O Au O Au O O Au O Au O O Au O Au O O Au O Au O O Au O Au O O Au O Au O O Au O Au O O Au O Au O O Au O Au O O Au O Au O O Au O Au O O Au O Au O O Au O Au O O Au O Au O O Au O Au O O Au O Au O O Au O Au O O Au O Au O O Au O Au O O Au O Au O S S Si Si S S S S Si Si S S S S Si Si S S S S Si Si S S S S Si Si S S S S Si Si S S S S Si Si S S S S Si Si S S", "substrate_atoms": 105, "positions_from_the_learned_potential_A": [[-2.75, -2.61, 6.69], [-1.36, -3.88, 7.21], [-0.0, -5.28, 7.47], [2.69, -6.69, 8.21], [-0.6, -2.82, 8.83], [2.38, -5.45, 9.85], [-0.05, -4.04, 10.33], [-2.64, -2.64, 10.92], [-0.03, -1.23, 11.49], [0.48, -5.08, 11.97], [-0.48, -2.44, 13.07], [0.94, -3.87, 13.54], [-1.66, -5.27, 14.13], [-0.98, -1.4, 14.71], [-2.4, -2.83, 15.18], [4.33, -5.46, 16.28], [-1.94, -4.04, 16.75], [-0.7, -2.64, 17.34], [3.83, -6.51, 17.93], [-1.44, -5.08, 18.4], [-2.4, -2.44, 19.5], [-0.98, -3.87, 19.97], [0.26, -5.27, 20.56], [2.86, -6.67, 21.14], [-0.48, -2.83, 21.62], [2.41, -5.46, 22.71], [-0.02, -4.03, 23.18], [-2.6, -2.64, 23.77], [-0.07, -1.2, 24.35], [0.46, -5.07, 24.81], [-0.62, -2.32, 25.9], [0.81, -3.75, 26.36], [-1.45, -5.41, 27.36], [-1.06, -1.44, 27.72], [-2.26, -3.02, 28.19], [1.09, -2.61, 6.69], [2.49, -3.88, 7.21], [3.84, -5.28, 7.47], [0.76, -1.42, 8.21], [-2.52, -8.09, 8.83], [-5.31, -5.45, 9.85], [3.8, -4.04, 10.33], [1.21, -2.64, 10.92], [-1.95, -6.51, 11.49], [4.33, -5.08, 11.97], [-2.4, -7.71, 13.07], [-0.98, -9.14, 13.54], [2.18, -5.27, 14.13], [-2.91, -6.67, 14.71], [1.44, -2.83, 15.18], [-3.36, -5.46, 16.28], [1.9, -4.04, 16.75], [-2.62, -7.91, 17.34], [-3.87, -6.51, 17.93], [2.41, -5.08, 18.4], [1.44, -2.44, 19.5], [2.86, -3.87, 19.97], [4.11, -5.27, 20.56], [0.94, -1.4, 21.14], [-2.4, -8.1, 21.62], [-5.29, -5.46, 22.71], [3.81, -4.03, 23.18], [1.19, -2.6, 23.78], [-1.95, -6.51, 24.36], [4.27, -5.09, 24.81], [-2.5, -7.69, 25.91], [-1.15, -9.16, 26.43], [1.87, -5.25, 26.97], [-3.0, -6.66, 27.62], [1.24, -2.61, 27.89], [-0.83, -7.88, 6.69], [0.56, -9.15, 7.21], [-3.85, -5.28, 7.47], [-1.16, -6.69, 8.21], [1.33, -8.09, 8.83], [-1.47, -5.45, 9.85], [-3.89, -4.04, 10.33], [-0.72, -7.91, 10.92], [1.9, -6.51, 11.49], [-3.36, -5.08, 11.97], [1.44, -7.71, 13.07], [-2.91, -3.87, 13.54], [-5.51, -5.27, 14.13], [0.94, -6.67, 14.71], [-0.48, -8.1, 15.18], [0.48, -5.46, 16.28], [-0.02, -9.31, 16.75], [1.22, -7.91, 17.34], [-0.02, -6.51, 17.93], [-5.29, -5.08, 18.4], [-0.48, -7.71, 19.5], [0.94, -9.14, 19.97], [-3.59, -5.27, 20.56], [-0.98, -6.67, 21.14], [1.44, -8.1, 21.62], [-1.44, -5.46, 22.71], [-3.86, -4.03, 23.2], [-0.71, -7.91, 23.78], [1.94, -6.52, 24.4], [-3.32, -5.07, 24.86], [1.61, -7.77, 26.02], [-2.77, -3.98, 26.47], [-5.69, -5.23, 27.15], [0.43, -6.61, 27.27], [-0.76, -8.03, 27.94], [-1.95, -4.91, 47.06], [0.41, -2.27, 47.07], [-0.77, -0.96, 45.89], [-0.77, -3.59, 45.9], [0.41, -4.91, 44.74], [-1.95, -2.28, 44.74], [0.92, -2.27, 42.19], [-2.46, -4.91, 42.18], [-3.66, -3.59, 41.04], [2.12, -6.23, 41.04], [-2.46, -2.27, 39.89], [0.92, -4.91, 39.89], [-1.96, -4.91, 37.41], [0.42, -2.27, 37.41], [-0.77, -0.96, 36.26], [-0.77, -3.59, 36.26], [0.42, -4.91, 35.11], [-1.97, -2.28, 35.12], [1.55, -1.64, 32.4], [-1.56, -4.29, 31.47], [2.5, -3.36, 31.56], [-2.73, -6.02, 31.11], [-1.25, -1.21, 30.04], [-3.8, -5.31, 29.37], [3.82, -4.91, 47.06], [0.41, -7.54, 47.07], [-0.77, -6.23, 45.89], [-0.77, -8.86, 45.9], [-5.36, -4.91, 44.74], [-1.95, -7.55, 44.74], [0.92, -7.54, 42.19], [3.31, -4.91, 42.18], [2.11, -3.59, 41.04], [-3.65, -6.23, 41.04], [-2.46, -7.54, 39.89], [-4.85, -4.91, 39.89], [3.81, -4.91, 37.41], [0.42, -7.54, 37.41], [-0.77, -6.23, 36.26], [-0.77, -8.86, 36.26], [-5.35, -4.91, 35.11], [-1.97, -7.55, 35.12], [1.46, -7.68, 30.58], [2.98, -5.08, 32.73], [-2.58, -3.36, 29.79], [2.58, -5.92, 30.78], [-1.51, -7.69, 30.84], [1.58, -4.31, 29.89]], "relaxed_positions_A": [[-2.75, -2.61, 6.69], [-1.36, -3.88, 7.21], [-0.0, -5.28, 7.47], [2.69, -6.69, 8.21], [-0.6, -2.82, 8.83], [2.38, -5.45, 9.85], [-0.05, -4.04, 10.33], [-2.64, -2.64, 10.92], [-0.03, -1.23, 11.49], [0.48, -5.08, 11.97], [-0.48, -2.44, 13.07], [0.94, -3.87, 13.54], [-1.66, -5.27, 14.13], [-0.98, -1.4, 14.71], [-2.4, -2.83, 15.18], [4.33, -5.46, 16.28], [-1.94, -4.04, 16.75], [-0.7, -2.64, 17.34], [3.83, -6.51, 17.93], [-1.44, -5.08, 18.4], [-2.4, -2.44, 19.5], [-0.98, -3.87, 19.97], [0.26, -5.27, 20.56], [2.86, -6.67, 21.14], [-0.48, -2.83, 21.62], [2.41, -5.46, 22.71], [-0.02, -4.05, 23.2], [-2.62, -2.64, 23.75], [-0.03, -1.25, 24.36], [0.49, -5.12, 24.83], [-0.48, -2.45, 25.93], [0.93, -3.91, 26.43], [-1.65, -5.31, 26.96], [-0.99, -1.45, 27.67], [-2.22, -3.04, 28.2], [1.09, -2.61, 6.69], [2.49, -3.88, 7.21], [3.84, -5.28, 7.47], [0.76, -1.42, 8.21], [-2.52, -8.09, 8.83], [-5.31, -5.45, 9.85], [3.8, -4.04, 10.33], [1.21, -2.64, 10.92], [-1.95, -6.51, 11.49], [4.33, -5.08, 11.97], [-2.4, -7.71, 13.07], [-0.98, -9.14, 13.54], [2.18, -5.27, 14.13], [-2.91, -6.67, 14.71], [1.44, -2.83, 15.18], [-3.36, -5.46, 16.28], [1.9, -4.04, 16.75], [-2.62, -7.91, 17.34], [-3.87, -6.51, 17.93], [2.41, -5.08, 18.4], [1.44, -2.44, 19.5], [2.86, -3.87, 19.97], [4.11, -5.27, 20.56], [0.94, -1.4, 21.14], [-2.4, -8.1, 21.62], [-5.29, -5.46, 22.71], [3.82, -4.05, 23.18], [1.22, -2.64, 23.78], [-1.93, -6.52, 24.34], [4.31, -5.1, 24.81], [-2.4, -7.73, 25.88], [-1.05, -9.17, 26.41], [2.12, -5.33, 27.16], [-3.0, -6.67, 27.49], [1.41, -2.75, 27.93], [-0.83, -7.88, 6.69], [0.56, -9.15, 7.21], [-3.85, -5.28, 7.47], [-1.16, -6.69, 8.21], [1.33, -8.09, 8.83], [-1.47, -5.45, 9.85], [-3.89, -4.04, 10.33], [-0.72, -7.91, 10.92], [1.9, -6.51, 11.49], [-3.36, -5.08, 11.97], [1.44, -7.71, 13.07], [-2.91, -3.87, 13.54], [-5.51, -5.27, 14.13], [0.94, -6.67, 14.71], [-0.48, -8.1, 15.18], [0.48, -5.46, 16.28], [-0.02, -9.31, 16.75], [1.22, -7.91, 17.34], [-0.02, -6.51, 17.93], [-5.29, -5.08, 18.4], [-0.48, -7.71, 19.5], [0.94, -9.14, 19.97], [-3.59, -5.27, 20.56], [-0.98, -6.67, 21.14], [1.44, -8.1, 21.62], [-1.44, -5.46, 22.71], [-3.86, -4.04, 23.17], [-0.71, -7.92, 23.75], [1.91, -6.51, 24.34], [-3.34, -5.07, 24.81], [1.44, -7.74, 25.85], [-2.86, -3.89, 26.37], [-5.6, -5.3, 27.01], [0.88, -6.84, 27.6], [-0.57, -8.15, 28.0], [-1.91, -4.66, 47.05], [0.44, -2.02, 47.06], [-0.74, -0.71, 45.89], [-0.73, -3.34, 45.89], [0.45, -4.66, 44.73], [-1.92, -2.03, 44.73], [0.96, -2.02, 42.18], [-2.43, -4.66, 42.18], [-3.62, -3.34, 41.03], [2.15, -5.98, 41.03], [-2.43, -2.02, 39.88], [0.95, -4.66, 39.88], [-1.93, -4.66, 37.4], [0.46, -2.02, 37.4], [-0.74, -0.71, 36.25], [-0.73, -3.34, 36.26], [0.46, -4.66, 35.11], [-1.93, -2.03, 35.11], [1.37, -1.46, 32.52], [-2.14, -3.91, 31.48], [2.33, -3.21, 31.72], [-2.97, -5.87, 31.16], [-1.28, -0.49, 29.78], [-3.95, -5.4, 29.25], [3.86, -4.66, 47.05], [0.44, -7.29, 47.06], [-0.74, -5.98, 45.89], [-0.73, -8.61, 45.89], [-5.32, -4.66, 44.73], [-1.92, -7.3, 44.73], [0.96, -7.29, 42.18], [3.34, -4.66, 42.18], [2.15, -3.34, 41.03], [-3.62, -5.98, 41.03], [-2.43, -7.29, 39.88], [-4.82, -4.66, 39.88], [3.84, -4.66, 37.4], [0.46, -7.29, 37.4], [-0.74, -5.98, 36.25], [-0.73, -8.61, 36.26], [-5.31, -4.66, 35.11], [-1.93, -7.3, 35.11], [1.25, -7.24, 29.99], [3.01, -5.05, 32.58], [-3.0, -3.47, 29.55], [2.55, -5.58, 30.5], [-1.67, -7.49, 30.98], [1.12, -4.05, 30.22]], "largest_force_eV_per_A": 0.054}, "notes_on_the_results": {"warnings": ["Alone, the slab of Au₂O₃ has states deep in its gap, as a face that isn't fully reconstructed does. Its bare levels, the dipole and the work may therefore be far from a real surface's, and so may the line-up where the crystals hardly bond.", "The joined cell has rearranged, moving an atom of S in SiS₂ by 2.7 Å, and another search could end elsewhere.", "The crystals have begun to react or mix, and the values include that. These atoms have lost at least half of their shortest bonds to their own crystal, and are bonded to the other: 1 S of SiS₂ (from Si to Au)."]}, "run_times": ["structure search with the learned potential PET-MAD and D3 (153 atoms): 355 s on 16 vCPUs (AMD EPYC).", "r²SCAN+rVV10 potentials and edges of a bulk crystal in our DFT code, 2 runs (6 to 10 atoms): 4 to 10 s each on 16 vCPUs (AMD EPYC).", "HSE06 band edges of a bulk crystal in our DFT code, 2 runs (6 to 10 atoms): 7 to 13 s each on 16 vCPUs (AMD EPYC).", "r²SCAN+rVV10 relaxation of a slab in our DFT code, 3 runs (48 to 153 atoms): 22 to 412 s each on 16 vCPUs (Intel Xeon).", "r²SCAN+rVV10 single point of a slab in our DFT code, 3 runs (48 to 153 atoms): 26 to 516 s each on 16 vCPUs (Intel Xeon)."]}